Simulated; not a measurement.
{"series": "Adsorption of the chlorosilanes on Si(100)-(2×1), with one Cl on each dimer atom, beyond DFT", "what_changes": "the number of Cl", "about": "These values are gathered from the members' own records, and the series may have further members that aren't given here. A pair of members is compared in the methods that have both. The methods disagree on it if two put it in opposite orders, each by more than any stated margin, and it's otherwise too close to tell if one is within that margin. Signs are counted likewise. A percentage is null where the mean size is within the margin. Agreement between methods doesn't show that they're right.", "quantities": [{"quantity": "adsorption energy, in eV", "methods_and_checks": ["Plane-wave PAW DFT, with one adsorbate in a periodic slab's cell. A learned potential proposed the poses, r²SCAN+rVV10 relaxed the best, and the other functionals took its lowest structure, which they relaxed again on metals and left as it was elsewhere, so another form may be lower in them. Each value is for the lowest structure found in which the adsorbate stays whole, counted from the clean slab and the free adsorbate, and is negative for binding. A member that reacted in every start, or in effect in its lowest structure, is missing. Reactions weren't searched for and no barrier was calculated, so a member with no remark on a lower product may be only metastable too. Members can also differ in their cell, as each one's coverage shows, and unlike surfaces in their slab's thickness and in how fully they're ended. The methods beyond DFT are single points on r²SCAN+rVV10's structures. The RPA takes the whole slab and PBEsol's orbitals, and rSE adds renormalised single excitations. A CCSD(T)-corrected value is RPA+rSE's on the slab, or failing that r²SCAN+rVV10's, plus CCSD(T)'s difference from it on a capped cluster."], "members": [{"member": "SiH4", "note": "0.8 per nm²; no bond to the surface; in r²SCAN+rVV10 its class is unchecked against measurements; in CCSD(T) its class is unchecked against measurements", "CCSD(T)-corrected": -0.15, "RPA+rSE": -0.14, "RPA": -0.11, "r²SCAN+rVV10": -0.13, "rev-vdW-DF2": -0.13, "RPBE-D3": -0.14, "HSE06-D3": -0.18, "ωB97M-V": -0.16}, {"member": "SiH2Cl2", "note": "0.8 per nm²; no bond to the surface; in r²SCAN+rVV10 its class is unchecked against measurements; in CCSD(T) its class is unchecked against measurements", "CCSD(T)-corrected": -0.24, "RPA+rSE": -0.23, "RPA": -0.19, "r²SCAN+rVV10": -0.24, "rev-vdW-DF2": -0.22, "RPBE-D3": -0.23, "HSE06-D3": -0.31, "ωB97M-V": -0.28}, {"member": "SiCl4", "note": "0.8 per nm²; no bond to the surface; in r²SCAN+rVV10 its class is unchecked against measurements; in CCSD(T) its class is unchecked against measurements", "CCSD(T)-corrected": -0.28, "RPA+rSE": -0.28, "RPA": -0.23, "r²SCAN+rVV10": -0.28, "rev-vdW-DF2": -0.26, "RPBE-D3": -0.25, "HSE06-D3": -0.36, "ωB97M-V": -0.32}], "agreement": {"margin": 0.05, "all methods": {"on_each_member's_sign": {"agree": 3, "disagree": 0}, "on_each_pair's_order": {"agree": 2, "disagree": 0, "too_close_to_tell": 1}}, "RPA+rSE against CCSD(T)-corrected": {"on_each_member's_sign": {"agree": 3, "disagree": 0}, "on_each_pair's_order": {"agree": 2, "disagree": 0, "too_close_to_tell": 1}, "mean_difference": 0.00667, "mean_absolute_difference_as_percent_of_the_mean_size": 3.0, "mean_absolute_difference_in_changes_between_members_as_percent_of_their_mean_size": 7.7}, "RPA against CCSD(T)-corrected": {"on_each_member's_sign": {"agree": 3, "disagree": 0}, "on_each_pair's_order": {"agree": 2, "disagree": 0, "too_close_to_tell": 1}, "mean_difference": 0.0467, "mean_absolute_difference_as_percent_of_the_mean_size": 20.9, "mean_absolute_difference_in_changes_between_members_as_percent_of_their_mean_size": 7.7}, "r²SCAN+rVV10 against CCSD(T)-corrected": {"on_each_member's_sign": {"agree": 3, "disagree": 0}, "on_each_pair's_order": {"agree": 2, "disagree": 0, "too_close_to_tell": 1}, "mean_difference": 0.00667, "mean_absolute_difference_as_percent_of_the_mean_size": 3.0, "mean_absolute_difference_in_changes_between_members_as_percent_of_their_mean_size": 15.4}, "rev-vdW-DF2 against CCSD(T)-corrected": {"on_each_member's_sign": {"agree": 3, "disagree": 0}, "on_each_pair's_order": {"agree": 2, "disagree": 0, "too_close_to_tell": 1}, "mean_difference": 0.02, "mean_absolute_difference_as_percent_of_the_mean_size": 9.0, "mean_absolute_difference_in_changes_between_members_as_percent_of_their_mean_size": 0.0}, "RPBE-D3 against CCSD(T)-corrected": {"on_each_member's_sign": {"agree": 3, "disagree": 0}, "on_each_pair's_order": {"agree": 2, "disagree": 0, "too_close_to_tell": 1}, "mean_difference": 0.0167, "mean_absolute_difference_as_percent_of_the_mean_size": 7.5, "mean_absolute_difference_in_changes_between_members_as_percent_of_their_mean_size": 15.4}, "HSE06-D3 against CCSD(T)-corrected": {"on_each_member's_sign": {"agree": 3, "disagree": 0}, "on_each_pair's_order": {"agree": 2, "disagree": 0, "too_close_to_tell": 1}, "mean_difference": -0.06, "mean_absolute_difference_as_percent_of_the_mean_size": 26.9, "mean_absolute_difference_in_changes_between_members_as_percent_of_their_mean_size": 38.5}, "ωB97M-V against CCSD(T)-corrected": {"on_each_member's_sign": {"agree": 3, "disagree": 0}, "on_each_pair's_order": {"agree": 2, "disagree": 0, "too_close_to_tell": 1}, "mean_difference": -0.03, "mean_absolute_difference_as_percent_of_the_mean_size": 13.4, "mean_absolute_difference_in_changes_between_members_as_percent_of_their_mean_size": 23.1}}}]}